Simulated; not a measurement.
{"formula": "GeP7", "space_group": "P2_1/c", "property": "Seebeck coefficient against doping and temperature", "of": {"carriers": "electrons"}, "method": {"name": "Boltzmann equation at a constant relaxation time, on HSE06's bands with spin–orbit coupling, as our own script fitted them to its levels and r²SCAN's", "program": "The DFT code and BoltzTraP2 26.3.1", "known_error": "In our tests on 16 doped crystals with gaps under 1 eV in r²SCAN, it missed 66 measured coefficients by 20 μV/K in the median, and nine in ten by under 70. Our checks add no k-points between the lines that a note describes, so a value can occasionally be off by several times what they show, above all where many bands cross near an edge, as in a supercell."}, "notes": ["Each mass is that of one parabolic band with as many electrons and the same conductivity or Seebeck coefficient. Those are of the electrons alone, and count the undoped crystal's own among them.", "The values without an axis are for grains of all orientations side by side. In so low a symmetry the axes are the conductivity's principal ones, which are found anew at each doping and temperature.", "While one sign of carrier conducts, the coefficient depends on how the relaxation time changes with energy, and not on its length. The second set of values has scattering in proportion to the density of states, which in doped crystals missed measurements by more, nearly always falling short, and sometimes had the wrong sign.", "The highest power factor is sought among the dopings of 10¹⁷ to 10²¹ per cm³ that give the coefficient the carriers' own sign, and leave the Fermi level within 0.5 eV of the gap.", "Doping only moves the Fermi level in the static crystal's bands, which is crude at 10²¹ per cm³. Phonon drag and polarons are left out, and whether the crystal can be so doped or so heated isn't calculated."], "caution": "Some of these results are doubtful; see the notes after them.", "values": {"net_doping_per_cm3": [1e+18, 1e+19, 1e+20, 1e+21], "seebeck_coefficient_microvolt_per_K": {"300 K": [-557, -360, -173, -56], "600 K": [-651, -453, -259, -102], "900 K": [-663, -507, -312, -134]}, "seebeck_coefficient_with_scattering_by_density_of_states_microvolt_per_K": {"300 K": [-506, -310, -128, -14], "600 K": [-592, -394, -200, -48], "900 K": [-491, -445, -251, -80]}, "seebeck_coefficient_by_axis_microvolt_per_K": {"best conducting": {"300 K": [-569, -372, -186, -67], "600 K": [-670, -472, -278, -114], "900 K": [-701, -524, -328, -144]}, "second": {"300 K": [-552, -354, -164, -31], "600 K": [-628, -430, -235, -76], "900 K": [-601, -481, -286, -114]}, "third": {"300 K": [-546, -349, -164, -58], "600 K": [-646, -449, -257, -102], "900 K": [-665, -506, -311, -134]}}, "conductivity_over_relaxation_time_1e18_per_ohm_m_s": {"300 K": [0.041, 0.41, 3.9, 27], "600 K": [0.033, 0.33, 3.2, 25], "900 K": [0.029, 0.28, 2.7, 22]}, "conductivity_over_relaxation_time_by_axis_1e18_per_ohm_m_s": {"best conducting": {"300 K": [0.047, 0.47, 4.7, 42], "600 K": [0.044, 0.44, 4.3, 39], "900 K": [0.041, 0.4, 3.9, 36]}, "second": {"300 K": [0.045, 0.45, 4.2, 20], "600 K": [0.033, 0.33, 3.1, 19], "900 K": [0.026, 0.24, 2.3, 16]}, "third": {"300 K": [0.03, 0.3, 2.7, 18], "600 K": [0.023, 0.23, 2.2, 17], "900 K": [0.02, 0.19, 1.8, 15]}}, "undoped_seebeck_coefficient_microvolt_per_K": {"600 K": 135, "900 K": 126}, "undoped_seebeck_coefficient_with_scattering_by_density_of_states_microvolt_per_K": {"600 K": 715, "900 K": 511}, "undoped_seebeck_coefficient_by_axis_microvolt_per_K": {"best conducting": {"600 K": 403, "900 K": 376}, "second": {"600 K": 38, "900 K": -25}, "third": {"600 K": -331, "900 K": -210}}, "undoped_conductivity_over_relaxation_time_1e18_per_ohm_m_s": {"600 K": 0.00014, "900 K": 0.0093}, "undoped_conductivity_over_relaxation_time_by_axis_1e18_per_ohm_m_s": {"best conducting": {"600 K": 0.00019, "900 K": 0.013}, "second": {"600 K": 0.00016, "900 K": 0.01}, "third": {"600 K": 7.9e-05, "900 K": 0.005}}, "undoped_carriers_of_each_sign_per_cm3": {"600 K": 1800000000000000.0, "900 K": 1.3e+17}, "fermi_level_above_the_conduction_band_bottom_eV": {"300 K": [-0.1, -0.04, 0.03, 0.18], "600 K": [-0.27, -0.15, -0.02, 0.16], "900 K": [-0.46, -0.28, -0.1, 0.13]}, "conductivity_mass_in_electron_masses": {"300 K": [0.69, 0.69, 0.73, 1.1], "600 K": [0.85, 0.85, 0.88, 1.1], "900 K": [1.0, 1.0, 1.0, 1.3]}, "seebeck_mass_in_electron_masses": {"300 K": [1.6, 1.6, 1.6, 1.9], "600 K": [1.7, 1.7, 1.7, 1.8], "900 K": [1.7, 1.7, 1.7, 1.7]}, "highest_power_factor_over_relaxation_time_1e10_W_per_m_K2_s": {"300 K": 12, "600 K": 28, "900 K": 42}, "doping_at_that_power_factor_per_cm3": {"300 K": 1e+20, "600 K": 4e+20, "900 K": 6e+20}, "seebeck_coefficient_at_that_power_factor_microvolt_per_K": {"300 K": -156, "600 K": -151, "900 K": -167}, "gap_of_these_bands_eV": 1.12}, "structure": {"cell": {"a": 9.705, "b": 6.571, "c": 12.711, "beta": 121.2}, "sites": [["Ge", "4e", 0.151, 0.0618, 0.3932], ["P", "4e", 0.0437, 0.0733, 0.8192], ["P", "4e", 0.0539, 0.0949, 0.0839], ["P", "4e", 0.2722, 0.597, 0.4083], ["P", "4e", 0.2871, 0.564, 0.6868], ["P", "4e", 0.3618, 0.0652, 0.803], ["P", "4e", 0.3832, 0.1098, 0.3606], ["P", "4e", 0.3968, 0.0801, 0.0886]], "relaxed_in": "r²SCAN", "starting_structure": "a guess, made by putting other elements into another crystal's structure, and relaxing or resizing it with learned potentials"}, "ground_state": {"method": "r²SCAN", "program": "dft", "energy_above_hull_meV_per_atom": null, "magnetic_order": "none"}, "notes_on_the_results": {"notes": ["The bands are r²SCAN's, corrected by a fit to HSE06's own levels at 34 k-points. Near the edges the fit misses a point that is left out of it by about 3 meV, on average.", "The bands have a gap of 1.12 eV, against a gap of 0.77 eV in r²SCAN with spin–orbit coupling.", "Within 0.3 eV of their bottom, the conduction bands have minima at a point near k = (0.08, 0.33, −0.31) (4 valleys), at a point near k = (0, 0.2, 0) (2 valleys, 0.18 eV higher), at the zone-boundary point k = (0, 0.5, 0.5) (one valley, shared by 2 bands, 0.20 eV higher) and at a point near k = (0.08, 0, 0.17) (2 valleys, 0.21 eV higher). Here k is in the reciprocal axes of the conventional cell. Valleys with a barrier of under 15 meV between them count as one. Where two bands cross, the interpolation can make the crossing look like a valley.", "The sums count the calculated bands' states within 1.2 eV of the band edges, with BoltzTraP2's limit on the Fermi function's argument (fd._FD_XMAX) set to 60. For the second set, our script finds the mean squared velocity at each energy in bins of 0.005 meV, on up to eight randomly shifted k-meshes.", "BoltzTraP2 interpolated the bands from 775 k-points that symmetry leaves distinct, and misses further points near the edges by about 1 meV. The crystal's lattice planes lie up to 10.9 Å apart, so each k-point near a band edge was put on a line of 12 across the zone, at right angles to those planes. As a check, the sums were repeated with lines of half as many, and with a Fourier series that is smoother from one line to the next, each time with other random shifts. That changes the given tables of Seebeck coefficients and conductivities by 3% or less, with a coefficient's size taken as at least 86 μV/K and at most 500.", "The undoped crystal's own electrons and holes change the coefficient by 10 μV/K or more up to 10¹⁸ per cm³ at 900 K, and the second set's often at heavier doping and lower temperature too. Those values hang on the gap, and on giving electrons and holes the same relaxation time.", "The undoped values hang on the gap, and the coefficient above all on the assumption that electrons and holes have the same relaxation time. At 600 K they hold only for a perfect crystal, since a real one's defects can outnumber so few carriers. At 300 K so few carriers cross the gap that they aren't given.", "The remaining notes are on the crystal's structure and ground state.", "At its size, the gap in r²SCAN is typically 20 to 40% too narrow, by our tests, and can be under half the real one."]}, "run_times": {"this_property": ["r²SCAN+SOC single point with band energies, 12 runs (32 atoms, 32 k-points): from 38 s to 4.2 min (both of those: bands at 56 k-points) on 16 vCPUs, summing to 19 min.", "Gaussian-process model of a hybrid's correction to the bands, 3 runs: 2 to 4 s each on 4 vCPUs (AMD EPYC), summing to 8 s.", "HSE06+SOC single point with band energies, 5 runs (32 atoms, 9 k-points, bands at 6 k-points, light settings): 2.1 to 3.8 min each on 32 vCPUs (Intel Xeon), summing to 14 min.", "r²SCAN+SOC single point with band energies, 6 runs (32 atoms, 32 k-points): from 2.9 min to 5.4 min (both of those: bands at 66 k-points) on 16 vCPUs (Intel Xeon), summing to 24 min.", "BoltzTraP2, band interpolation and Boltzmann transport, 3 runs (32 atoms, 16 bands): from 13 s to 21 s (both of those: 775 irreducible k-points) on 4 vCPUs (AMD EPYC), summing to 52 s.", "BoltzTraP2, band interpolation and search for valleys (32 atoms, 16 bands, 386 irreducible k-points): 6 s on 4 vCPUs (AMD EPYC).", "Together these used 19 vCPU-hours."]}}